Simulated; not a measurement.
{"reaction": "TaH(CH3O)4 + SiH4 → TaH2(CH3O)3 + SiH3OCH3", "what": "Exchange of ligands in the gas: CH3O on Ta changes places with H on the Si of SiH4.", "about": "One reaction of two uncharged molecules in the gas. The first is a precursor for atomic layer or chemical vapour deposition, a fragment of one or the product of its earlier exchanges, and the other a co-reactant, etchant, by-product or radical that it may meet. Such reactions run where doses overlap, and are only analogues of those on a surface. The reaction was listed by rule, so the same pair may react faster in another way, and its molecules may never have been made. Each is taken as a monomer, though some, such as BH3 and many of Al's, dimerise. Formulas show which atoms are joined, and no multiple bonds.", "method": {"program": "PySCF 2.15.1, in Gaussian basis sets with density fitting. Elements beyond Kr have scalar-relativistic core potentials, and lighter ones no relativity.", "search": "The learned potential OrbMol-v2 searched each molecule's shapes, conformers and spins. It sought the path from random guesses with the bonds half made, and by drawing the free molecules together, and followed each saddle down on both sides. Isomers of one complex are taken to interconvert freely.", "structures": "The lowest few forms of each molecule and the lowest path's saddles were relaxed in ωB97X-D3(BJ), in def2-TZVP with def2-SVP on C and H. So were that path's intermediates, and the reactants' complex and the deepest one where the potential binds them by over 34 kJ/mol, in one whole spin. That functional also gave the harmonic vibrations (by finite differences), the dipoles, the Mayer bond orders and the Hirshfeld charges, whose free atoms are spherical, spin-restricted Hartree–Fock ones.", "energies": "Single points on those structures in def2-TZVPD, with no counterpoise correction. ωB97M-V is the main method, and each molecule has the spin that is lowest in it. Open shells are unrestricted, and so is a singlet saddle, pair's complex or molecule with a partly filled d shell, where ωB97X-D3(BJ) finds that lower. Those states were tested for stability only in that functional, from which the others start. The d⁰ molecules of Cr, Ru and Os were tested too, unless a doubt says otherwise, but are taken as open shells only where all four functionals prefer that by 8 kJ/mol or more, since exact exchange favours it. Other singlet molecules are restricted and untested. r²SCAN has no exact exchange, and usually puts barriers too low. Spin–orbit coupling is left out, but for the levels of free O, OH and halogen atoms, which are from separate first-order PBE0 runs in our DFT code.", "thermal_terms": "Ideal gases at 1 bar, of rigid rotors with unscaled harmonic vibrations, each in one conformer. The entropy of modes under about 100 cm⁻¹ is damped by Grimme's formula. All the methods share these terms.", "rates": "Transition-state theory from the free reactants over each saddle, with Eckart's tunnelling. That is in series with their meeting, as hard spheres 5 Å across, and with the products' parting, by detailed balance with such a meeting (or for a single product, with its falling apart at kT/h). They're forward rates, in the limit of high pressure, with any complex in a steady state. An error of 10 kJ/mol changes one eightfold at 300 °C. The shared entropies' error can be tenfold too, and isn't in the spread."}, "known_errors": ["Against measurements on small molecules, ωB97M-V missed three of our five marks. Its reaction enthalpies are off by 7 kJ/mol on average (8%) in 27 cases with no transition metal, which passed, and by 20 (24%) in 14 with one, which missed. Its 16 rates of abstraction are off threefold on average, which passed. Its 12 other rates are off twentyfold, and their changes between like cases by 106%, which missed. The worst are its only two of transition metals: Ti(NMe2)4 with NH3 is ten million times too slow, for no known reason, and Fe(CO)4 with H2, which changes spin, 20,000 times too fast. Its 20 activation energies are off by 7 kJ/mol (42%), which missed. In that order CCSD(T), which lacks that Ti case, is off by 6%, 16%, elevenfold, eightfold and 21%. Four more cases have no calculated rate. Nearly all the rates are of silanes and germanes, and none is of Mo, W, Ru, Rh or Ir, nor of an exchange between centres, a silylation, an addition to an oxo or a transfer of O.", "In 47 random cases with a rate, most of them small, a separate search from other random starts gave one over ten times higher in 1 (2%), by 300,000 times, and over ten times lower in 2.", "DFT refines only the potential's lowest saddle for a stage, unless that fails. "], "molecules": {"TaH(CH3O)4": {"spin": "singlet", "reacting_bonds": ["Ta–O 1.91 Å, order 1.06"], "charges_e": ["Ta +0.78"], "dipole_D": 1.76, "symmetry_number": 1}, "SiH4": {"spin": "singlet", "reacting_bonds": ["Si–H 1.48 Å, order 0.96"], "charges_e": ["Si +0.29"], "dipole_D": 0.0, "symmetry_number": 12}, "TaH2(CH3O)3": {"spin": "singlet", "reacting_bonds": ["Ta–H 1.79 Å, order 0.98"], "charges_e": ["Ta +0.70"], "dipole_D": 1.47, "symmetry_number": 1}, "SiH3OCH3": {"spin": "singlet", "reacting_bonds": ["Si–O 1.65 Å, order 1.13"], "charges_e": ["Si +0.38"], "dipole_D": 1.22, "symmetry_number": 1}}, "reaction_enthalpy_at_298_K_kJ_mol": {"ωB97M-V": 64.3, "PW6B95-D3(BJ)": 66.6, "PBE0-D3(BJ)": 66.9, "r²SCAN-D4": 70.8, "range": "6.5 kJ/mol, 10% of their mean size", "signs": "agree"}, "of_which_zero_point_kJ_mol": 3.2, "reaction_entropy_at_298_K_J_mol_K": 37.8, "ωB97M-V_reaction_free_energy_at_1_bar_kJ_mol": {"100 °C": 49.8, "200 °C": 45.6, "300 °C": 41.3, "400 °C": 37.0}, "paths": [{"whole_spin": "singlet", "tries": 176, "path": "The lowest found. A lower one may exist.", "stages": [{"saddle_between": "the reactants' complex and the products' complex, by descents on the potential, whose saddle is like this one", "imaginary_mode_cm-1": "110i", "enthalpy_over_the_free_reactants_at_298_K_kJ_mol": {"ωB97M-V": 34.1, "PW6B95-D3(BJ)": 27.6, "PBE0-D3(BJ)": 31.0, "r²SCAN-D4": 35.2, "range": "7.6 kJ/mol, 24% of their mean size", "signs": "agree"}, "of_which_zero_point_kJ_mol": 12.5, "entropy_at_298_K_J_mol_K": -159.5, "parting": ["Ta–O 2.04 Å, order 0.67", "Si–H 1.55 Å, order 0.64"], "forming": ["Ta–H 2.00 Å, order 0.29", "Si–O 2.11 Å, order 0.35"], "other_bonds_between_the_two": ["Ta–Si 2.95 Å, order 0.26"], "charge_on_the_first_reactants_atoms_e": 0.1, "structure_Å": "Ta 0.00 0.00 0.00; C -2.39 1.95 -1.04; H -1.96 2.78 -1.64; H -3.15 1.43 -1.65; H -2.87 2.37 -0.15; O -1.38 1.06 -0.67; C -0.14 0.01 3.18; H -0.80 0.72 3.70; H -0.57 -1.00 3.26; H 0.85 0.02 3.68; O -0.01 0.38 1.84; C -0.89 -1.56 -2.48; H -1.32 -0.66 -2.96; H -0.53 -2.24 -3.27; H -1.69 -2.07 -1.91; O 0.18 -1.19 -1.64; C 2.90 0.41 -1.06; H 3.53 -0.13 -0.33; H 2.73 -0.24 -1.93; H 3.44 1.32 -1.38; O 1.68 0.78 -0.47; H -0.93 -1.48 0.48; Si 1.02 -2.73 -0.47; H 1.32 -1.46 0.37; H 2.11 -2.82 -1.47; H -0.22 -3.45 -0.84; H 1.51 -3.60 0.67"}], "lowest_complexes_found": [{"what": "the products' complex", "enthalpy_over_the_free_reactants_at_298_K_kJ_mol": {"ωB97M-V": 7.6, "PW6B95-D3(BJ)": 6.9, "PBE0-D3(BJ)": 11.6, "r²SCAN-D4": 15.6, "range": "8.7 kJ/mol, 83% of their mean size", "signs": "agree"}, "entropy_at_298_K_J_mol_K": -154.7, "parting": ["Ta–O 2.29 Å, order 0.27", "Si–H 2.06 Å, order 0.20"], "forming": ["Ta–H 1.84 Å, order 0.75", "Si–O 1.69 Å, order 0.89"], "other_bonds_between_the_two": ["Ta–Si 3.25 Å, order 0.14"], "charge_on_the_first_reactants_atoms_e": 0.05}]}], "rates": {"°C": [100, 200, 300, 400], "log10_rate_constant_cm3_per_molecule_and_s": {"ωB97M-V": [-19.5, -18.4, -17.6, -17.0], "PW6B95-D3(BJ)": [-18.6, -17.6, -17.0, -16.5], "PBE0-D3(BJ)": [-19.1, -18.0, -17.3, -16.7], "r²SCAN-D4": [-19.7, -18.5, -17.7, -17.1], "range": [1.1, 0.9, 0.7, 0.6]}, "ωB97M-V_log10_chance_per_collision": [-10.1, -9.0, -8.3, -7.7], "ωB97M-V_limited_at_300_°C_by": "a saddle", "ωB97M-V_tunnelling_factor_at_the_highest_saddle": [1.0, 1.0, 1.0, 1.0]}, "run_times": ["search over shapes, conformers and spins, with the learned potential OrbMol-v2, 4 runs (5 to 22 atoms): 13 to 107 s each on 4 vCPUs (AMD EPYC, Intel Xeon).", "ωB97X-D3(BJ) relaxations and vibrations, and single points in four functionals, in PySCF, 3 runs (18 to 22 atoms): 1,054 to 2,447 s each on 8 vCPUs (AMD EPYC, Intel Xeon).", "ωB97X-D3(BJ) relaxations and vibrations, and single points in four functionals, in PySCF, 2 runs (5 to 9 atoms): 24 to 119 s each on 4 vCPUs (AMD EPYC, Intel Xeon).", "search for a reaction's path, with the learned potential OrbMol-v2, 2 runs (27 atoms): 1,421 to 1,970 s each on 16 vCPUs (AMD EPYC).", "ωB97X-D3(BJ) saddle search and vibrations, and single points in four functionals, in PySCF (27 atoms): 3,204 s on 16 vCPUs (AMD EPYC).", "ωB97X-D3(BJ) relaxation of a complex, its vibrations, and single points in four functionals, in PySCF (27 atoms): 3,944 s on 16 vCPUs (Intel Xeon).", "search for forms with the ligands in other places, with the learned potential OrbMol-v2 (18 atoms): 74 s on 4 vCPUs (AMD EPYC)."]}